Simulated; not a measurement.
{"material": "Fm-3m MgS(100) on I4/mmm Ba₂ZnN₂(001)", "family": "junctions of semiconductors and insulators", "design": {"substrate": "Ba2ZnN2", "film": "MgS", "fit": 1}, "method": "One abrupt interface between two stoichiometric slabs in vacuum, at 0 K, with the film strained to the substrate. Indices are on the axes of each space group's standard setting. Each crystal was relaxed beforehand in r²SCAN+rVV10 in VASP. The learned potential PET-MAD ranked its faces and endings, and with D3 chose the arrangement, and but for magnetic metals and some other magnets set the film's thinning and inner displacements and each slab's far face, which DFT holds as they are. r²SCAN+rVV10 in our DFT code (PAW, 480 eV, dipole correction) relaxed up to 6 Å on each side of the interface, and the same atoms of each slab alone, for up to three pairs of endings. The values are those of the pair with the highest work of separation less the cost of its two cuts, which is the potential's less what the bare slabs gain in DFT. Band edges are those of the unstrained bulk crystals in HSE06, plus any spin–orbit shift from r²SCAN in VASP, lined up by the atoms' potentials in each slab's middle, and followed to the interface along any field there.", "check_against_measurements": {"summary": "The valence offsets were compared with published measurements on 103 pairs, whatever face was measured, and the conduction offsets on 40, many of them derived from measured gaps. They were 0.91 and 0.93 eV off (root mean square). Half of the valence offsets were within 0.38 eV, but 19 missed by over 1 eV, and the worst by 3.9 eV. Sorted afterwards, those with a face that is said to be made neutral by a partly filled plane, or with a warning of a field, did no better than predicting no change, and those with a gap of over 6 eV were about 1.2 eV off. The work and the dipole are unchecked. About a fifth of the library was added after this comparison: most of its magnets, ordered alloys and semimetals, every crystal of over 24 atoms, and those with Pr, Nd or a noble gas.", "properties": {"valence offset": {"bar": "missed, with a mean error in a change of 0.92 eV, against a bar of 0.35 and 1.76 for predicting no change", "least_change_taken_as_resolved": "0.95 eV"}, "conduction offset": {"bar": "missed, with a mean error in a change of 0.70 eV, against a bar of 0.35 and 1.42 for predicting no change", "least_change_taken_as_resolved": "0.95 eV"}}}, "known_limit": "Our DFT code often warns that a k-mesh, which is shifted off Γ, lacks the crystal's symmetry. For 107 bulk crystals with that warning, the HSE06 gaps were within 0.1 eV of VASP's. Its effect on the slabs is untested.", "warnings": ["Nothing tests how far the two crystals would react in time, or whether this interface could be grown. Other faces, endings or oxygen contents can give very different values."], "caution": "Some of these results are doubtful; see the notes after them.", "substrate": {"formula": "Ba2ZnN2", "space_group": "I4/mmm", "lattice_lengths_A": [4.146, 4.146, 12.914], "face": "(001)", "cells_in_the_ending": 1, "outer_planes_before_relaxing": "BaN, Zn at 2.0 Å", "on_the_relaxed_bare_face": "each element's outermost atom lies at a depth of 0.0 Å for Ba, 0.6 Å for N and 2.3 Å for Zn", "hse06_gap_eV": 1.18, "r2scan_rvv10_gap_without_spin_orbit_coupling_eV": 0.67, "spin_orbit_coupling_included": true, "bare_ionisation_energy_eV": 2.26, "bare_electron_affinity_eV": 1.07}, "film": {"formula": "MgS", "space_group": "Fm-3m", "lattice_lengths_A": [5.18, 5.18, 5.18], "face": "(100)", "cells_in_the_ending": 1, "outer_planes_before_relaxing": "MgS, MgS at 2.6 Å", "on_the_relaxed_bare_face": "each element's outermost atom lies at a depth of 0.0 Å for S and 0.2 Å for Mg", "note": "The lattice lengths are the unstrained crystal's, and the bare levels the strained film's.", "hse06_gap_eV": 3.83, "r2scan_rvv10_gap_without_spin_orbit_coupling_eV": 3.46, "spin_orbit_coupling_included": false, "bare_ionisation_energy_eV": 5.99, "bare_electron_affinity_eV": 2.15}, "fit": "5 cells of MgS(100) on 4 of Ba₂ZnN₂(001), with [031] along [010], in 68.7 Å² and 150 atoms; the film is strained by +1.2% and +1.2% in the plane and −0.5% along its normal", "values": {"valence_offset_eV": -2.63, "conduction_offset_eV": 0.02, "work_of_separation_J_per_m2": 0.64, "shortest_distance_across_A": 1.99, "interface_dipole_eV": 1.1, "alignment": "between types I and II, as the two conduction edges are nearly level"}, "standard_errors": {}, "definitions": {"valence_offset_eV": "The film's valence edge less the substrate's.", "conduction_offset_eV": "The film's conduction edge less the substrate's.", "work_of_separation_J_per_m2": "The energy to part the interface into two relaxed slabs, with the film still strained.", "shortest_distance_across_A": "The shortest distance between an atom of the substrate and one of the film.", "interface_dipole_eV": "How far joining raises the film's levels against the substrate's, from where a common vacuum level puts them."}, "search": ["the learned potential PET-MAD, with D3's dispersion, relaxed 32 placings, and has a work of separation of 0.67 J/m² for this one", "Ba₂ZnN₂ ends, before relaxing and in one cell of its face, in BaN, Zn at 2.0 Å", "MgS ends, before relaxing and in one cell of its face, in MgS, MgS at 2.6 Å"], "other_endings": [], "bonding": "shortest distance across 1.99 Å (Mg–N, the film's atom first); contacts within 1.17 times their covalent radii and 0.7 Å of both atoms' shortest: Mg–N 1.5 per nm² at 1.99 Å, S–Ba 5.8 per nm² at 3.19–3.32 Å, Mg–Ba 4.4 per nm² at 3.66–3.86 Å", "structure": {"cell_A": [[8.292, 0.0, 0.0], [0.0, 8.292, 0.0], [0.0, 0.0, 56.0]], "symbols": "Ba N Zn N Ba Ba N Zn N Ba Ba N Zn N Ba Ba N Zn N Ba Ba N Zn N Ba Ba N Zn N Ba Ba N Zn N Ba Ba N Zn N Ba Ba N Zn N Ba Ba N Zn N Ba Ba N Zn N Ba Ba N Zn N Ba Ba N Zn N Ba Ba N Zn N Ba Ba N Zn N Ba Ba N Zn N Ba Mg S Mg S Mg S Mg S Mg S Mg S Mg S Mg S Mg S Mg S Mg S Mg S Mg S Mg S Mg S Mg S Mg S Mg S Mg S Mg S Mg S Mg S Mg S Mg S Mg S Mg S Mg S Mg S Mg S Mg S Mg S Mg S Mg S Mg S Mg S", "substrate_atoms": 80, "positions_from_the_learned_potential_A": [[0.01, 8.29, 6.8], [2.08, 2.07, 7.19], [2.08, 2.07, 9.0], [2.07, 2.08, 10.81], [4.14, 4.14, 10.95], [2.07, 2.07, 13.39], [4.15, 4.15, 13.57], [0.0, 0.0, 15.39], [0.0, 0.0, 17.22], [2.07, 2.07, 17.4], [0.0, 0.0, 19.84], [2.07, 2.07, 20.03], [2.07, 2.07, 21.85], [2.07, 2.07, 23.67], [4.15, 4.15, 23.86], [2.08, 2.04, 26.34], [4.04, 4.29, 26.36], [0.08, 0.11, 28.68], [4.49, 3.44, 29.81], [1.94, 2.65, 30.54], [0.01, 4.14, 6.8], [2.08, 6.22, 7.19], [2.08, 6.22, 9.0], [2.07, 6.22, 10.81], [4.14, 8.29, 10.95], [2.07, 6.22, 13.39], [4.15, 8.29, 13.57], [0.0, 4.15, 15.39], [0.0, 4.15, 17.22], [2.07, 6.22, 17.4], [0.0, 4.15, 19.84], [2.07, 6.22, 20.03], [2.07, 6.22, 21.85], [2.07, 6.22, 23.67], [4.15, 8.29, 23.86], [2.08, 6.22, 26.32], [4.02, 0.08, 26.35], [0.13, 4.28, 28.11], [4.63, 7.45, 29.76], [2.24, 6.53, 30.49], [4.16, 8.29, 6.8], [6.23, 2.07, 7.19], [6.22, 2.07, 9.0], [6.21, 2.08, 10.81], [8.29, 4.14, 10.95], [6.22, 2.07, 13.39], [8.29, 4.15, 13.57], [4.15, 0.0, 15.39], [4.15, 0.0, 17.22], [6.22, 2.07, 17.4], [4.15, 0.0, 19.84], [6.22, 2.07, 20.03], [6.22, 2.07, 21.85], [6.22, 2.07, 23.67], [8.29, 4.15, 23.86], [6.24, 2.06, 26.36], [8.14, 4.12, 26.34], [4.24, 8.01, 28.1], [0.55, 4.62, 29.81], [5.84, 1.35, 30.46], [4.16, 4.14, 6.8], [6.23, 6.22, 7.19], [6.22, 6.22, 9.0], [6.21, 6.22, 10.81], [8.29, 8.29, 10.95], [6.22, 6.22, 13.39], [8.29, 8.29, 13.57], [4.15, 4.15, 15.39], [4.15, 4.15, 17.22], [6.22, 6.22, 17.4], [4.15, 4.15, 19.84], [6.22, 6.22, 20.03], [6.22, 6.22, 21.85], [6.22, 6.22, 23.67], [8.29, 8.29, 23.86], [6.24, 6.2, 26.33], [8.25, 0.07, 26.85], [4.19, 3.97, 28.14], [0.27, 0.27, 30.52], [6.23, 5.47, 30.46], [3.2, 1.83, 49.02], [4.03, 4.31, 49.2], [4.03, 4.32, 46.6], [6.52, 3.48, 46.53], [4.86, 6.8, 43.98], [4.03, 4.32, 43.98], [4.03, 4.32, 41.4], [1.54, 5.15, 41.4], [4.86, 6.8, 38.82], [4.03, 4.32, 38.82], [4.03, 4.33, 36.26], [4.84, 6.81, 36.24], [4.87, 6.84, 33.81], [4.01, 4.34, 33.47], [4.86, 6.8, 49.02], [5.69, 1.0, 49.2], [5.69, 1.0, 46.6], [8.18, 0.17, 46.53], [6.52, 3.49, 43.98], [5.69, 1.0, 43.98], [5.69, 1.0, 41.4], [3.2, 1.83, 41.4], [6.52, 3.49, 38.82], [5.69, 1.0, 38.82], [5.78, 0.98, 36.25], [6.52, 3.51, 36.25], [6.54, 3.48, 33.84], [5.68, 1.03, 33.55], [8.18, 0.17, 49.02], [0.71, 2.66, 49.2], [0.72, 2.66, 46.6], [3.2, 1.83, 46.53], [1.54, 5.15, 43.98], [0.71, 2.66, 43.98], [0.71, 2.66, 41.4], [6.52, 3.49, 41.4], [1.54, 5.15, 38.82], [0.71, 2.66, 38.82], [0.7, 2.57, 36.25], [1.54, 5.13, 36.26], [1.49, 5.11, 33.85], [0.75, 2.65, 33.53], [1.54, 5.15, 49.02], [2.37, 7.63, 49.2], [2.37, 7.63, 46.6], [4.86, 6.8, 46.53], [3.2, 1.83, 43.98], [2.37, 7.63, 43.98], [2.37, 7.63, 41.4], [8.18, 0.17, 41.4], [3.2, 1.83, 38.82], [2.37, 7.63, 38.82], [2.3, 7.65, 36.25], [3.22, 1.83, 36.27], [3.25, 1.83, 33.88], [2.41, 7.61, 33.51], [6.52, 3.49, 49.02], [7.35, 5.97, 49.2], [7.35, 5.98, 46.6], [1.54, 5.14, 46.53], [8.18, 0.17, 43.98], [7.35, 5.98, 43.98], [7.35, 5.98, 41.4], [4.86, 6.8, 41.4], [8.18, 0.17, 38.82], [7.35, 5.98, 38.82], [7.36, 6.05, 36.24], [8.18, 0.16, 36.24], [0.11, 0.19, 32.56], [7.33, 5.94, 33.48]], "relaxed_positions_A": [[0.01, 8.29, 6.8], [2.08, 2.07, 7.19], [2.08, 2.07, 9.0], [2.07, 2.08, 10.81], [4.14, 4.14, 10.95], [2.07, 2.07, 13.39], [4.15, 4.15, 13.57], [0.0, 0.0, 15.39], [0.0, 0.0, 17.22], [2.07, 2.07, 17.4], [0.0, 0.0, 19.84], [2.07, 2.07, 20.03], [2.07, 2.07, 21.85], [2.07, 2.07, 23.67], [4.15, 4.15, 23.86], [2.08, 2.05, 26.32], [4.07, 4.24, 26.41], [0.08, 0.03, 28.71], [4.43, 3.68, 29.95], [1.96, 2.53, 30.51], [0.01, 4.14, 6.8], [2.08, 6.22, 7.19], [2.08, 6.22, 9.0], [2.07, 6.22, 10.81], [4.14, 8.29, 10.95], [2.07, 6.22, 13.39], [4.15, 8.29, 13.57], [0.0, 4.15, 15.39], [0.0, 4.15, 17.22], [2.07, 6.22, 17.4], [0.0, 4.15, 19.84], [2.07, 6.22, 20.03], [2.07, 6.22, 21.85], [2.07, 6.22, 23.67], [4.15, 8.29, 23.86], [2.07, 6.21, 26.31], [4.06, 0.07, 26.39], [0.11, 4.22, 28.17], [4.6, 7.68, 29.88], [2.31, 6.42, 30.45], [4.16, 8.29, 6.8], [6.23, 2.07, 7.19], [6.22, 2.07, 9.0], [6.21, 2.08, 10.81], [8.29, 4.14, 10.95], [6.22, 2.07, 13.39], [8.29, 4.15, 13.57], [4.15, 0.0, 15.39], [4.15, 0.0, 17.22], [6.22, 2.07, 17.4], [4.15, 0.0, 19.84], [6.22, 2.07, 20.03], [6.22, 2.07, 21.85], [6.22, 2.07, 23.67], [8.29, 4.15, 23.86], [6.24, 2.08, 26.33], [8.18, 4.14, 26.38], [4.22, 8.12, 28.17], [0.46, 4.47, 29.92], [5.93, 1.55, 30.43], [4.16, 4.14, 6.8], [6.23, 6.22, 7.19], [6.22, 6.22, 9.0], [6.21, 6.22, 10.81], [8.29, 8.29, 10.95], [6.22, 6.22, 13.39], [8.29, 8.29, 13.57], [4.15, 4.15, 15.39], [4.15, 4.15, 17.22], [6.22, 6.22, 17.4], [4.15, 4.15, 19.84], [6.22, 6.22, 20.03], [6.22, 6.22, 21.85], [6.22, 6.22, 23.67], [8.29, 8.29, 23.86], [6.23, 6.22, 26.33], [8.26, 0.02, 26.9], [4.19, 4.03, 28.21], [0.26, 0.14, 30.57], [6.3, 5.65, 30.43], [3.19, 1.82, 49.02], [4.02, 4.3, 49.2], [4.02, 4.31, 46.61], [6.51, 3.48, 46.53], [4.85, 6.8, 43.98], [4.02, 4.31, 43.98], [4.02, 4.31, 41.41], [1.53, 5.14, 41.41], [4.85, 6.8, 38.83], [4.02, 4.31, 38.83], [4.02, 4.33, 36.21], [4.83, 6.81, 36.26], [4.86, 6.85, 33.8], [4.0, 4.34, 33.56], [4.85, 6.8, 49.02], [5.68, 0.99, 49.2], [5.68, 0.99, 46.61], [8.16, 0.16, 46.53], [6.51, 3.48, 43.98], [5.68, 0.99, 43.98], [5.68, 0.99, 41.41], [3.19, 1.82, 41.41], [6.51, 3.48, 38.83], [5.68, 0.99, 38.83], [5.76, 0.98, 36.21], [6.51, 3.5, 36.27], [6.53, 3.47, 33.82], [5.64, 1.04, 33.57], [8.16, 0.16, 49.02], [0.7, 2.65, 49.2], [0.7, 2.65, 46.61], [3.19, 1.82, 46.53], [1.53, 5.14, 43.98], [0.7, 2.65, 43.98], [0.7, 2.65, 41.41], [6.51, 3.48, 41.41], [1.53, 5.14, 38.83], [0.7, 2.65, 38.83], [0.69, 2.57, 36.2], [1.52, 5.12, 36.28], [1.49, 5.08, 33.84], [0.75, 2.63, 33.56], [1.53, 5.14, 49.02], [2.36, 7.62, 49.2], [2.36, 7.62, 46.61], [4.85, 6.79, 46.53], [3.19, 1.82, 43.98], [2.36, 7.63, 43.98], [2.36, 7.63, 41.41], [8.17, 0.16, 41.41], [3.19, 1.82, 38.83], [2.36, 7.63, 38.83], [2.29, 7.63, 36.21], [3.21, 1.82, 36.29], [3.24, 1.82, 33.87], [2.4, 7.58, 33.56], [6.51, 3.48, 49.02], [7.34, 5.96, 49.2], [7.34, 5.97, 46.61], [1.53, 5.13, 46.53], [8.17, 0.16, 43.98], [7.34, 5.97, 43.98], [7.34, 5.97, 41.41], [4.85, 6.8, 41.41], [8.17, 0.16, 38.83], [7.34, 5.97, 38.83], [7.35, 6.04, 36.2], [8.17, 0.16, 36.28], [0.12, 0.06, 32.55], [7.31, 5.93, 33.54]], "largest_force_eV_per_A": 0.061}, "notes_on_the_results": {"warnings": ["Alone, the slab of Ba₂ZnN₂ has states deep in its gap, as a face that isn't fully reconstructed does. Its bare levels, the dipole and the work may therefore be far from a real surface's, and so may the line-up where the crystals hardly bond.", "The joined cell has next to no gap in r²SCAN, so the offsets depend on how the states there are filled."]}, "run_times": ["structure search with the learned potential PET-MAD and D3 (150 atoms): 167 s on 16 vCPUs (AMD EPYC).", "r²SCAN+rVV10 potentials and edges of a bulk crystal in our DFT code, 2 runs (2 to 5 atoms): 3 to 5 s each on 16 vCPUs (AMD EPYC).", "HSE06 band edges of a bulk crystal in our DFT code, 2 runs (2 to 5 atoms): 4 to 9 s each on 16 vCPUs (AMD EPYC, Intel Xeon).", "r²SCAN+rVV10 relaxation of a slab in our DFT code, 2 runs (80 to 150 atoms): 293 to 2,519 s each on 16 vCPUs (Intel Xeon).", "r²SCAN+rVV10 single point of a slab in our DFT code, 2 runs (80 to 150 atoms): 621 to 2,168 s each on 16 vCPUs (Intel Xeon).", "r²SCAN+rVV10 relaxation of a slab in our DFT code (70 atoms): 46 s on 16 vCPUs (Intel Xeon).", "r²SCAN+rVV10 single point of a slab in our DFT code (70 atoms): 66 s on 16 vCPUs (Intel Xeon)."]}